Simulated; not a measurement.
{"formula": "Gd6MgSi2S14", "space_group": "P3", "property": "effective masses", "method": {"name": "r²SCAN without spin–orbit coupling or phonons, as the bare bands' conductivity masses, averaged over each edge's carriers at 300 K", "program": "The DFT code and BoltzTraP2 26.3.1", "known_error": "We have no test on magnets, whose masses depend strongly on the functional."}, "notes": ["A carrier's mass is the harmonic mean over directions.", "The distance to the next band is the least at one k-point, among the states within 0.1 eV of the edge.", "The masses are averaged over magnetic domains.", "A density-of-states mass is that of one band with both spins which would hold as many carriers.", "Spin–orbit coupling on its heavy atoms can change the masses markedly.", "The moments are held in their order, which a real crystal may have lost at 300 K. Another order, even of nearly the same energy, can halve or double a heavy mass.", "Coordinates of k are in the reciprocal axes of the conventional cell.", "The remaining notes are on the crystal's structure and ground state.", "The gap in r²SCAN is typically 20 to 30% too narrow, by our tests.", "r²SCAN can choose the wrong magnetic order, or give one to a crystal that really has none."], "caution": "The crystal's structure or ground state is in some doubt; see the notes after the results.", "structure": {"cell": {"a": 9.987, "c": 5.664}, "sites": [["Gd", "3d", 0.1264, 0.3571, 0], ["Gd", "3d", 0.3581, 0.2318, 0.5063], ["Mg", "1a", 0, 0, 0.2745], ["Si", "1b", "1/3", "2/3", 0.4108], ["Si", "1c", "2/3", "1/3", 0.9192], ["S", "1b", "1/3", "2/3", 0.7806], ["S", "1c", "2/3", "1/3", 0.2882], ["S", "3d", 0.0872, 0.2488, 0.5174], ["S", "3d", 0.109, 0.5867, 0.2652], ["S", "3d", 0.2489, 0.1594, 0.0347], ["S", "3d", 0.5221, 0.1093, 0.7716]], "relaxed_in": "r²SCAN", "starting_structure": "a guess, made by putting other elements into another crystal's structure, and relaxing or resizing it with learned potentials"}, "values": {"electron_mass_mₑ": 1.6, "electron_masses_by_direction_mₑ": {"in the ab plane": 2.0, "along c": 1.1}, "electron_density_of_states_mass_mₑ": 2.1, "effective_density_of_conduction_states_at_300_K_per_cm3": 7.6e+19, "conduction_bottom_at": "near k = (0.33, 0.26, 0.01)", "distance_to_the_next_conduction_band_of_its_spin_eV": 0.14, "distance_to_the_conduction_bottom_of_the_other_spin_eV": 0.01, "hole_mass_mₑ": 1.6, "hole_masses_by_direction_mₑ": {"in the ab plane": 2.9, "along c": 0.84}, "hole_density_of_states_mass_mₑ": 1.8, "effective_density_of_valence_states_at_300_K_per_cm3": 6.2e+19, "valence_top_at": "Γ", "distance_to_the_next_valence_band_of_its_spin_eV": 0.01, "distance_to_the_valence_top_of_the_other_spin_eV": 0.0}, "ground_state": {"method": "r²SCAN", "program": "dft", "energy_above_hull_meV_per_atom": 0, "magnetic_order": "ferrimagnetic", "kind_of_order_is_decided_in_this_method": false}, "notes_on_the_results": {"notes": ["The remaining notes are on the crystal's structure and ground state.", "The magnetic order is undecided, since the lowest states are too close to rank with confidence. Its opposed Gd moments are equal, as in an antiferromagnet, and it counts as ferrimagnetic only because no symmetry relates their sites."]}, "run_times": {"this_property": ["r²SCAN single point with band energies, 9 runs (23 atoms, 128 k-points, spin-polarised): from 94 s (bands at 1 k-point) to 5.9 min (bands at 160 k-points) on 16 vCPUs, summing to 29 min.", "BoltzTraP2, band interpolation and Boltzmann transport (23 atoms, 48 bands, 598 irreducible k-points): 18 s on 4 vCPUs (Intel Xeon).", "Together these used 7.8 vCPU-hours."]}}